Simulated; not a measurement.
{"series": "Pairs of S on a site of N with a defect on a site of Ga in wurtzite GaN, at the charge 0", "what_changes": "the partner", "about": "These values are gathered from the members' own records, and the series may have further members that aren't given here. A pair of members is compared in the methods that have both. The methods disagree on it if two put it in opposite orders, each by more than any stated margin, and it's otherwise too close to tell if one is within that margin. Signs are counted likewise. A percentage is null where the mean size is within the margin. Agreement between methods doesn't show that they're right.", "quantities": [{"quantity": "the relaxation volume, in Å³", "methods_and_checks": ["Plane-wave PAW DFT, from supercells' stresses, with each method on its own lattice. Against measurements, and as a share of their mean size, HSE06 missed the volumes of 12 dopants in Si, Ge, GaAs and diamond by 20% on average, the pressure shifts of 16 levels in Si, Ge, GaAs and InP by 19%, and the traceless dipoles of 6 defects in Si and diamond by 26%, with every clear sign right. Most of those levels' shifts are largely the band's own. No other host was checked, and so no oxide or nitride."], "members": [{"member": "Be on a site of Ga", "HSE06": 4.4, "DD-r²SCAN": 4.6, "r²SCAN": 4.5}, {"member": "Ca on a site of Ga", "HSE06": 22.3, "DD-r²SCAN": 22.2, "r²SCAN": 22.4}, {"member": "Cd on a site of Ga", "HSE06": 19.9, "DD-r²SCAN": 19.7, "r²SCAN": 20.0, "HSEsol": 19.2}, {"member": "Fe on a site of Ga", "HSE06": 13.9, "DD-r²SCAN": 13.9, "r²SCAN": 13.4}, {"member": "Li on a site of Ga", "HSE06": 11.9, "DD-r²SCAN": 11.8, "r²SCAN": 11.1, "HSEsol": 11.2}, {"member": "Mg on a site of Ga", "HSE06": 14.3, "DD-r²SCAN": 14.1, "r²SCAN": 14.3}, {"member": "Mn on a site of Ga", "HSE06": 15.5, "DD-r²SCAN": 15.5, "r²SCAN": 15.2}, {"member": "Zn on a site of Ga", "HSE06": 13.3, "DD-r²SCAN": 13.1, "r²SCAN": 13.1}, {"member": "a vacancy of Ga", "HSE06": 9.4, "DD-r²SCAN": 9.2, "r²SCAN": 9.0}], "agreement": {"margin": 0.7, "all methods": {"on_each_member's_sign": {"agree": 9, "disagree": 0}, "on_each_pair's_order": {"agree": 34, "disagree": 0, "too_close_to_tell": 2}}, "DD-r²SCAN against HSE06": {"on_each_member's_sign": {"agree": 9, "disagree": 0}, "on_each_pair's_order": {"agree": 34, "disagree": 0, "too_close_to_tell": 2}, "mean_difference": -0.0889, "mean_absolute_difference_as_percent_of_the_mean_size": 1.0, "mean_absolute_difference_in_changes_between_members_as_percent_of_their_mean_size": 2.4}, "r²SCAN against HSE06": {"on_each_member's_sign": {"agree": 9, "disagree": 0}, "on_each_pair's_order": {"agree": 34, "disagree": 0, "too_close_to_tell": 2}, "mean_difference": -0.211, "mean_absolute_difference_as_percent_of_the_mean_size": 2.0, "mean_absolute_difference_in_changes_between_members_as_percent_of_their_mean_size": 6.0}, "HSEsol against HSE06": {"on_each_member's_sign": {"agree": 2, "disagree": 0}, "on_each_pair's_order": {"agree": 1, "disagree": 0}, "mean_difference": -0.7, "mean_absolute_difference_as_percent_of_the_mean_size": 4.4, "mean_absolute_difference_in_changes_between_members_as_percent_of_their_mean_size": 0.0}}}]}